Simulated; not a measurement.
{"fragment": "Al", "formula": "Al", "covered_by": "Cl*, about 6.9 a nm²", "face": "RhAl(110)", "about": "Part of a network of reactions for the thermal atomic layer deposition of RhAl on itself. The slab was cut from the crystal at rev-vdW-DF2's lattice (a = 2.990 Å), and is 6.4 Å thick, with its lowest 50% of atoms held and Al and Rh outermost. In rev-vdW-DF2 it had the lowest surface energy of 8 endings of 5 low-index faces that aren't polar, each in its smallest cell, at chemical potentials midway between those of the film's equilibria with its two neighbouring solids. In rev-vdW-DF2's tests of this slab with Cl, CO and an adatom, a finer k-mesh than the energies' moved an energy of adsorption by up to 0.04 eV (2.3%), a wider cell (where the site was the same) by 0.009 eV (0.5%), and more held layers by 0.06 eV (3.7%), where the percentages are of those energies' mean size.", "method": "Plane-wave PAW DFT. rev-vdW-DF2 made the structures and vibrations, from starts that learned potentials proposed, and r²SCAN+rVV10, optB88-vdW and RPBE are single points on those structures. optB88-vdW is close kin to rev-vdW-DF2, so their agreement shows little. RPBE has no dispersion, so it binds large fragments too weakly, to the slab and to each other. A star marks what is adsorbed. Energies are electronic, with no zero-point energy unless they say so. PET-MAD ran with D3 dispersion.", "no_result": "In DFT no start left it on the surface with the layer and the slab whole, and with no bond to a spectator that would count here as another species. That doesn't show that it can't bind.", "run_times": ["a search for a fragment's layers with the learned potential PET-MAD (80 atoms): 2,173 s on 16 vCPUs (AMD EPYC).", "anneals by molecular dynamics, and relaxations with a learned potential, and not DFT (71 atoms): 98 s on one shared H100.", "relaxations with a learned potential, and not DFT, 2 runs (71 to 72 atoms): 1 s each on one shared H100.", "rev-vdW-DF2 relaxation of a slab, 6 runs (71 to 72 atoms): 30 to 131 s each on 16 vCPUs (AMD EPYC, Intel Xeon).", "rev-vdW-DF2 single point on a slab, with a search for lower electronic states, 2 runs (71 atoms): 10 to 176 s each on 16 vCPUs (AMD EPYC).", "a search for a fragment's poses with the learned potential PET-MAD (65 atoms): 94 s on 16 vCPUs (Intel Xeon).", "a search for a fragment's poses among spectators with the learned potential PET-MAD (72 atoms): 343 s on 16 vCPUs (AMD EPYC).", "r²SCAN+rVV10 single point on a slab, with a search for lower electronic states (71 atoms): 119 s on 16 vCPUs (AMD EPYC).", "optB88-vdW single point on a slab, with a search for lower electronic states (71 atoms): 37 s on 16 vCPUs (AMD EPYC).", "RPBE single point on a slab, with a search for lower electronic states (71 atoms): 30 s on 16 vCPUs (AMD EPYC)."]}